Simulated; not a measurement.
{"material": "P6₃mc BeO(11-20) on F-43m InAs(110)", "family": "junctions of semiconductors and insulators", "design": {"substrate": "InAs", "film": "BeO", "fit": 1}, "method": "One abrupt interface between two stoichiometric slabs in vacuum, at 0 K, with the film strained to the substrate. Each crystal was relaxed beforehand in r²SCAN+rVV10 in VASP. The learned potential PET-MAD ranked its faces and endings, and with D3 chose the arrangement, and but for a ferromagnet set the film's thinning and inner displacements and each slab's far face, which DFT holds as they are. r²SCAN+rVV10 in our DFT code (PAW, 480 eV, dipole correction) relaxed up to 6 Å on each side of the interface, and the same atoms of each slab alone, for up to three pairs of endings. The values are those of the pair with the highest work of separation less what its two cuts cost in the potential. Band edges are those of the unstrained bulk crystals in HSE06, plus any spin–orbit shift from r²SCAN in VASP, lined up by the atoms' potentials in each slab's middle, and followed to the interface along any field there.", "check_against_measurements": {"summary": "The valence offsets were compared with published measurements on 103 pairs, whatever face was measured, and the conduction offsets on 40, many of them derived from measured gaps. They were 0.91 and 0.93 eV off (root mean square). Half of the valence offsets were within 0.38 eV, but 19 missed by over 1 eV, and the worst by 3.9 eV. Sorted afterwards, those with a face that is said to be made neutral by a partly filled plane, or with a warning of a field, did no better than predicting no change, and those with a gap of over 6 eV were about 1.2 eV off. The work and the dipole are unchecked. About a fifth of the library was added after this comparison: most of its magnets, ordered alloys and semimetals, every crystal of over 24 atoms, and those with Pr, Nd or a noble gas.", "properties": {"valence offset": {"bar": "missed, with a mean error in a change of 0.92 eV, against a bar of 0.35 and 1.76 for predicting no change", "least_change_taken_as_resolved": "0.95 eV"}, "conduction offset": {"bar": "missed, with a mean error in a change of 0.70 eV, against a bar of 0.35 and 1.42 for predicting no change", "least_change_taken_as_resolved": "0.95 eV"}}}, "known_limit": "Our DFT code often warns that a k-mesh, which is shifted off Γ, lacks the crystal's symmetry. For 107 bulk crystals with that warning, the HSE06 gaps were within 0.1 eV of VASP's. Its effect on the slabs is untested.", "warnings": ["Nothing tests whether the two crystals would react, or whether this interface could be grown. Other faces, endings or oxygen contents can give very different values."], "caution": "Some of these results are doubtful; see the notes after them.", "substrate": {"formula": "InAs", "space_group": "F-43m", "lattice_lengths_A": [6.088, 6.088, 6.088], "face": "(110)", "cells_in_the_ending": 1, "outer_planes_before_relaxing": "InAs, InAs at 2.2 Å", "hse06_gap_eV": 0.29, "spin_orbit_coupling_included": true, "bare_ionisation_energy_eV": 5.13, "bare_electron_affinity_eV": 4.84}, "film": {"formula": "BeO", "space_group": "P6_3mc", "lattice_lengths_A": [2.689, 2.689, 4.366], "face": "(11-20)", "cells_in_the_ending": 1, "outer_planes_before_relaxing": "Be₂O₂, Be₂O₂ at 1.3 Å, Be₂O₂ at 2.7 Å", "hse06_gap_eV": 9.59, "spin_orbit_coupling_included": false, "bare_ionisation_energy_eV": 8.51, "bare_electron_affinity_eV": -1.09}, "fit": "4 cells of BeO(11-20) on 3 of InAs(110), with [0001] along [1-10], in 78.6 Å² and 258 atoms; the film is strained by −1.4% and −2.0% in the plane and +0.9% along its normal", "values": {"valence_offset_eV": -3.34, "conduction_offset_eV": 5.97, "work_of_separation_J_per_m2": 0.22, "shortest_distance_across_A": 2.83, "interface_dipole_eV": 0.04, "alignment": "straddling (type I), with the lower conduction edge in InAs and the higher valence edge in InAs"}, "standard_errors": {}, "definitions": {"valence_offset_eV": "The film's valence edge less the substrate's.", "conduction_offset_eV": "The film's conduction edge less the substrate's.", "work_of_separation_J_per_m2": "The energy to part the interface into two relaxed slabs, with the film still strained.", "shortest_distance_across_A": "The shortest distance between an atom of the substrate and one of the film.", "interface_dipole_eV": "How far joining raises the film's levels against the substrate's, from where a common vacuum level puts them."}, "search": ["the learned potential PET-MAD, with D3's dispersion, relaxed 32 placings, and has a work of separation of 0.24 J/m² for this one", "InAs ends, before relaxing and in one cell of its face, in InAs, InAs at 2.2 Å", "BeO ends, before relaxing and in one cell of its face, in Be₂O₂, Be₂O₂ at 1.3 Å, Be₂O₂ at 2.7 Å"], "other_endings": [], "bonding": "shortest distance across 2.83 Å (Be–As, the film's atom first); contacts within 1.17 times their covalent radii and 0.7 Å of both atoms' shortest: none", "structure": {"cell_A": [[4.305, 0.0, 0.0], [0.0, 18.263, 0.0], [0.0, 0.0, 53.76]], "symbols": "In As In As In As In As In As In As In As In As In As In As In As In As In As In As In As In As In As In As In As In As In As In As In As In As In As In As In As In As In As In As In As In As In As Be Be O O Be Be O O Be Be O O Be Be O O Be Be O O Be Be O O Be Be O O Be Be O O Be Be O O Be Be O O Be Be O O Be Be O O Be Be O O Be Be O O Be Be O O Be Be O O Be Be O O Be Be O O Be Be O O Be Be O O Be Be O O Be Be O O Be Be O O Be Be O O Be Be O O Be Be O O Be Be O O Be Be O O Be Be O O Be Be O O Be Be O O Be Be O O Be Be O O Be Be O O Be Be O O Be Be O O Be Be O O Be Be O O Be Be O O Be Be O O Be Be O O Be Be O O Be Be O O Be Be O O Be Be O O Be Be O O Be Be O O Be Be O O", "substrate_atoms": 66, "positions_from_the_learned_potential_A": [[0.0, 0.43, 7.86], [2.16, 1.72, 7.12], [2.16, 3.03, 9.44], [0.01, 4.55, 9.56], [0.0, 0.02, 11.71], [2.16, 1.55, 11.65], [2.15, 3.04, 13.83], [0.0, 4.57, 13.83], [4.3, 6.09, 15.98], [2.15, 1.52, 15.98], [2.15, 3.04, 18.13], [4.3, 4.57, 18.13], [0.0, 0.0, 20.28], [2.15, 1.52, 20.28], [2.15, 3.04, 22.44], [0.0, 4.57, 22.44], [4.3, 18.22, 24.6], [2.15, 1.5, 24.57], [2.12, 3.05, 26.71], [4.28, 4.58, 26.67], [4.25, 0.47, 28.41], [2.1, 1.8, 29.0], [0.0, 6.52, 7.86], [2.16, 7.81, 7.12], [2.16, 9.12, 9.44], [0.01, 10.64, 9.56], [0.0, 6.11, 11.71], [2.16, 7.64, 11.65], [2.15, 9.13, 13.83], [0.0, 10.65, 13.83], [4.3, 12.18, 15.98], [2.15, 7.61, 15.98], [2.15, 9.13, 18.13], [4.3, 10.65, 18.13], [0.0, 6.09, 20.28], [2.15, 7.61, 20.28], [2.15, 9.13, 22.44], [0.0, 10.65, 22.44], [4.29, 6.13, 24.53], [2.14, 7.64, 24.58], [2.13, 9.09, 26.8], [4.28, 10.61, 26.67], [4.28, 6.5, 28.43], [2.13, 7.82, 29.11], [0.0, 12.61, 7.86], [2.16, 13.9, 7.12], [2.16, 15.21, 9.44], [0.01, 16.73, 9.56], [0.0, 12.2, 11.71], [2.16, 13.73, 11.65], [2.15, 15.22, 13.83], [0.0, 16.74, 13.83], [4.3, 18.26, 15.98], [2.15, 13.7, 15.98], [2.15, 15.22, 18.13], [4.3, 16.74, 18.13], [0.0, 12.18, 20.28], [2.15, 13.7, 20.28], [2.15, 15.22, 22.44], [0.0, 16.74, 22.44], [4.29, 12.22, 24.56], [2.14, 13.75, 24.65], [2.13, 15.15, 26.96], [4.28, 16.68, 26.79], [0.0, 12.47, 28.48], [2.16, 13.72, 29.22], [1.68, 16.78, 46.45], [3.83, 13.42, 46.45], [0.18, 16.62, 46.64], [2.33, 13.58, 46.64], [1.79, 14.35, 45.34], [3.94, 15.84, 45.34], [0.16, 14.32, 45.3], [2.31, 15.88, 45.3], [1.78, 16.62, 43.93], [3.93, 13.57, 43.93], [0.15, 16.6, 43.95], [2.31, 13.59, 43.95], [1.78, 14.33, 42.59], [3.94, 15.86, 42.59], [0.15, 14.32, 42.59], [2.31, 15.87, 42.59], [1.78, 16.62, 41.24], [3.94, 13.58, 41.24], [0.15, 16.61, 41.24], [2.31, 13.59, 41.24], [1.78, 14.33, 39.88], [3.94, 15.86, 39.88], [0.15, 14.32, 39.88], [2.31, 15.87, 39.88], [1.78, 16.62, 38.52], [3.94, 13.58, 38.52], [0.15, 16.61, 38.52], [2.31, 13.59, 38.52], [1.78, 14.33, 37.17], [3.94, 15.86, 37.17], [0.15, 14.32, 37.17], [2.31, 15.87, 37.17], [1.78, 16.61, 35.82], [3.93, 13.58, 35.81], [0.16, 16.6, 35.81], [2.31, 13.59, 35.8], [1.78, 14.34, 34.45], [3.93, 15.85, 34.48], [0.15, 14.32, 34.45], [2.31, 15.87, 34.46], [1.78, 16.62, 33.07], [3.94, 13.57, 33.05], [0.16, 16.6, 33.11], [2.31, 13.6, 33.06], [1.7, 14.47, 31.83], [3.83, 15.7, 31.97], [0.18, 14.35, 31.76], [2.33, 15.89, 31.77], [1.68, 12.21, 46.45], [3.83, 8.85, 46.45], [0.18, 12.05, 46.64], [2.33, 9.01, 46.64], [1.79, 9.79, 45.34], [3.94, 11.28, 45.34], [0.16, 9.75, 45.3], [2.31, 11.31, 45.3], [1.78, 12.06, 43.93], [3.93, 9.0, 43.93], [0.15, 12.04, 43.95], [2.31, 9.03, 43.95], [1.78, 9.77, 42.59], [3.94, 11.29, 42.59], [0.15, 9.76, 42.59], [2.31, 11.3, 42.59], [1.78, 12.05, 41.24], [3.94, 9.01, 41.24], [0.15, 12.04, 41.24], [2.31, 9.02, 41.24], [1.78, 9.77, 39.88], [3.94, 11.29, 39.88], [0.15, 9.76, 39.88], [2.31, 11.3, 39.88], [1.78, 12.05, 38.52], [3.94, 9.01, 38.52], [0.15, 12.04, 38.52], [2.31, 9.02, 38.52], [1.78, 9.77, 37.17], [3.94, 11.29, 37.17], [0.15, 9.76, 37.17], [2.31, 11.3, 37.17], [1.78, 12.06, 35.81], [3.94, 9.02, 35.82], [0.16, 12.04, 35.81], [2.31, 9.02, 35.81], [1.78, 9.78, 34.48], [3.93, 11.3, 34.48], [0.16, 9.76, 34.45], [2.31, 11.31, 34.45], [1.79, 12.08, 33.05], [3.94, 9.0, 33.07], [0.16, 12.04, 33.1], [2.31, 9.02, 33.09], [1.68, 9.92, 31.94], [3.82, 11.12, 31.99], [0.18, 9.77, 31.76], [2.34, 11.29, 31.75], [1.68, 7.65, 46.45], [3.83, 4.29, 46.45], [0.18, 7.48, 46.64], [2.33, 4.45, 46.64], [1.79, 5.22, 45.34], [3.94, 6.71, 45.34], [0.16, 5.19, 45.3], [2.31, 6.74, 45.3], [1.78, 7.49, 43.93], [3.93, 4.44, 43.93], [0.15, 7.47, 43.95], [2.31, 4.46, 43.95], [1.78, 5.2, 42.59], [3.94, 6.73, 42.59], [0.15, 5.19, 42.59], [2.31, 6.74, 42.59], [1.78, 7.49, 41.24], [3.94, 4.44, 41.24], [0.15, 7.47, 41.24], [2.31, 4.46, 41.24], [1.78, 5.2, 39.88], [3.94, 6.73, 39.88], [0.15, 5.19, 39.88], [2.31, 6.74, 39.88], [1.78, 7.49, 38.52], [3.94, 4.44, 38.52], [0.15, 7.47, 38.52], [2.31, 4.46, 38.52], [1.78, 5.2, 37.17], [3.94, 6.73, 37.17], [0.15, 5.19, 37.17], [2.31, 6.74, 37.17], [1.78, 7.49, 35.82], [3.93, 4.44, 35.82], [0.16, 7.48, 35.82], [2.31, 4.45, 35.82], [1.78, 5.21, 34.5], [3.93, 6.73, 34.5], [0.15, 5.19, 34.46], [2.31, 6.74, 34.47], [1.79, 7.51, 33.09], [3.94, 4.42, 33.08], [0.16, 7.47, 33.11], [2.31, 4.45, 33.12], [1.68, 5.35, 32.0], [3.84, 6.56, 32.0], [0.19, 5.2, 31.75], [2.34, 6.7, 31.82], [1.68, 3.08, 46.45], [3.83, 17.99, 46.45], [0.18, 2.92, 46.64], [2.33, 18.14, 46.64], [1.79, 0.65, 45.34], [3.94, 2.15, 45.34], [0.16, 0.62, 45.3], [2.31, 2.18, 45.3], [1.78, 2.93, 43.93], [3.93, 18.14, 43.93], [0.15, 2.9, 43.95], [2.31, 18.16, 43.95], [1.78, 0.64, 42.59], [3.94, 2.16, 42.59], [0.15, 0.63, 42.59], [2.31, 2.17, 42.59], [1.78, 2.92, 41.24], [3.94, 18.14, 41.24], [0.15, 2.91, 41.24], [2.31, 18.15, 41.24], [1.78, 0.64, 39.88], [3.94, 2.16, 39.88], [0.15, 0.63, 39.88], [2.31, 2.17, 39.88], [1.78, 2.92, 38.52], [3.94, 18.14, 38.52], [0.15, 2.91, 38.52], [2.31, 18.15, 38.52], [1.78, 0.64, 37.17], [3.94, 2.16, 37.17], [0.15, 0.63, 37.17], [2.31, 2.17, 37.17], [1.78, 2.92, 35.83], [3.93, 18.13, 35.82], [0.16, 2.91, 35.82], [2.31, 18.15, 35.82], [1.78, 0.63, 34.5], [3.93, 2.15, 34.5], [0.15, 0.62, 34.46], [2.31, 2.17, 34.49], [1.79, 2.93, 33.11], [3.93, 18.11, 33.08], [0.16, 2.91, 33.12], [2.31, 18.15, 33.12], [1.68, 0.79, 31.99], [3.84, 2.0, 32.0], [0.19, 0.63, 31.76], [2.34, 2.16, 31.84]], "relaxed_positions_A": [[0.0, 0.43, 7.86], [2.16, 1.72, 7.12], [2.16, 3.03, 9.44], [0.01, 4.55, 9.56], [0.0, 0.02, 11.71], [2.16, 1.55, 11.65], [2.15, 3.04, 13.83], [0.0, 4.57, 13.83], [4.3, 6.09, 15.98], [2.15, 1.52, 15.98], [2.15, 3.04, 18.13], [4.3, 4.57, 18.13], [0.0, 0.0, 20.28], [2.15, 1.52, 20.28], [2.15, 3.04, 22.44], [0.0, 4.57, 22.44], [4.3, 18.24, 24.59], [2.15, 1.52, 24.57], [2.13, 3.08, 26.7], [4.29, 4.61, 26.7], [4.26, 0.48, 28.39], [2.11, 1.8, 28.98], [0.0, 6.52, 7.86], [2.16, 7.81, 7.12], [2.16, 9.12, 9.44], [0.01, 10.64, 9.56], [0.0, 6.11, 11.71], [2.16, 7.64, 11.65], [2.15, 9.13, 13.83], [0.0, 10.65, 13.83], [4.3, 12.18, 15.98], [2.15, 7.61, 15.98], [2.15, 9.13, 18.13], [4.3, 10.65, 18.13], [0.0, 6.09, 20.28], [2.15, 7.61, 20.28], [2.15, 9.13, 22.44], [0.0, 10.65, 22.44], [4.3, 6.12, 24.54], [2.15, 7.63, 24.58], [2.14, 9.11, 26.77], [4.29, 10.62, 26.64], [4.29, 6.56, 28.44], [2.13, 7.9, 29.12], [0.0, 12.61, 7.86], [2.16, 13.9, 7.12], [2.16, 15.21, 9.44], [0.01, 16.73, 9.56], [0.0, 12.2, 11.71], [2.16, 13.73, 11.65], [2.15, 15.22, 13.83], [0.0, 16.74, 13.83], [4.3, 18.26, 15.98], [2.15, 13.7, 15.98], [2.15, 15.22, 18.13], [4.3, 16.74, 18.13], [0.0, 12.18, 20.28], [2.15, 13.7, 20.28], [2.15, 15.22, 22.44], [0.0, 16.74, 22.44], [4.3, 12.22, 24.54], [2.14, 13.75, 24.64], [2.14, 15.16, 26.92], [4.29, 16.69, 26.77], [0.01, 12.48, 28.44], [2.16, 13.74, 29.18], [1.68, 16.78, 46.51], [3.83, 13.42, 46.51], [0.18, 16.61, 46.7], [2.34, 13.58, 46.7], [1.79, 14.35, 45.4], [3.94, 15.84, 45.4], [0.16, 14.32, 45.37], [2.31, 15.87, 45.37], [1.78, 16.62, 43.99], [3.94, 13.57, 43.99], [0.16, 16.6, 44.01], [2.31, 13.59, 44.01], [1.79, 14.33, 42.66], [3.94, 15.86, 42.66], [0.16, 14.32, 42.66], [2.31, 15.87, 42.66], [1.79, 16.62, 41.3], [3.94, 13.57, 41.3], [0.16, 16.6, 41.3], [2.31, 13.58, 41.3], [1.79, 14.33, 39.94], [3.94, 15.86, 39.94], [0.16, 14.32, 39.94], [2.31, 15.87, 39.94], [1.79, 16.62, 38.58], [3.94, 13.57, 38.58], [0.16, 16.6, 38.58], [2.31, 13.58, 38.58], [1.79, 14.33, 37.23], [3.94, 15.86, 37.23], [0.16, 14.32, 37.23], [2.31, 15.87, 37.23], [1.79, 16.61, 35.86], [3.94, 13.58, 35.86], [0.16, 16.6, 35.87], [2.31, 13.59, 35.86], [1.79, 14.33, 34.5], [3.94, 15.85, 34.52], [0.15, 14.31, 34.5], [2.31, 15.87, 34.51], [1.79, 16.62, 33.11], [3.94, 13.57, 33.09], [0.16, 16.6, 33.15], [2.31, 13.59, 33.1], [1.7, 14.48, 31.87], [3.83, 15.71, 32.0], [0.18, 14.35, 31.81], [2.34, 15.89, 31.81], [1.68, 12.21, 46.51], [3.83, 8.85, 46.51], [0.18, 12.05, 46.7], [2.34, 9.01, 46.7], [1.79, 9.78, 45.4], [3.94, 11.28, 45.4], [0.16, 9.75, 45.37], [2.31, 11.31, 45.37], [1.78, 12.06, 43.99], [3.94, 9.0, 43.99], [0.16, 12.03, 44.01], [2.31, 9.02, 44.01], [1.79, 9.77, 42.66], [3.94, 11.29, 42.66], [0.16, 9.76, 42.66], [2.31, 11.3, 42.66], [1.79, 12.05, 41.3], [3.94, 9.01, 41.3], [0.16, 12.04, 41.3], [2.31, 9.02, 41.3], [1.79, 9.77, 39.94], [3.94, 11.29, 39.94], [0.16, 9.76, 39.94], [2.31, 11.3, 39.94], [1.79, 12.05, 38.58], [3.94, 9.01, 38.58], [0.16, 12.04, 38.58], [2.31, 9.02, 38.58], [1.79, 9.77, 37.23], [3.94, 11.29, 37.23], [0.16, 9.76, 37.23], [2.31, 11.3, 37.23], [1.79, 12.05, 35.86], [3.94, 9.01, 35.86], [0.16, 12.04, 35.87], [2.31, 9.02, 35.87], [1.79, 9.78, 34.51], [3.94, 11.29, 34.52], [0.16, 9.75, 34.51], [2.31, 11.31, 34.5], [1.79, 12.07, 33.08], [3.94, 8.99, 33.1], [0.16, 12.04, 33.13], [2.31, 9.02, 33.14], [1.69, 9.89, 31.94], [3.83, 11.12, 32.0], [0.18, 9.76, 31.81], [2.34, 11.27, 31.79], [1.68, 7.64, 46.51], [3.83, 4.29, 46.51], [0.18, 7.48, 46.7], [2.34, 4.45, 46.7], [1.79, 5.22, 45.4], [3.94, 6.71, 45.4], [0.16, 5.19, 45.37], [2.31, 6.74, 45.37], [1.78, 7.49, 43.99], [3.94, 4.44, 43.99], [0.16, 7.47, 44.01], [2.31, 4.46, 44.01], [1.79, 5.2, 42.66], [3.94, 6.72, 42.66], [0.16, 5.19, 42.66], [2.31, 6.74, 42.66], [1.79, 7.48, 41.3], [3.94, 4.44, 41.3], [0.16, 7.47, 41.3], [2.31, 4.45, 41.3], [1.79, 5.2, 39.94], [3.94, 6.72, 39.94], [0.16, 5.19, 39.94], [2.31, 6.74, 39.94], [1.79, 7.48, 38.58], [3.94, 4.44, 38.58], [0.16, 7.47, 38.58], [2.31, 4.45, 38.58], [1.79, 5.2, 37.23], [3.94, 6.72, 37.23], [0.16, 5.19, 37.23], [2.31, 6.74, 37.23], [1.79, 7.49, 35.87], [3.94, 4.44, 35.87], [0.16, 7.48, 35.88], [2.31, 4.45, 35.88], [1.79, 5.21, 34.54], [3.94, 6.73, 34.54], [0.16, 5.19, 34.51], [2.31, 6.74, 34.53], [1.79, 7.49, 33.13], [3.94, 4.42, 33.12], [0.16, 7.46, 33.16], [2.31, 4.45, 33.17], [1.68, 5.33, 32.02], [3.84, 6.56, 32.02], [0.19, 5.19, 31.8], [2.34, 6.69, 31.87], [1.68, 3.08, 46.51], [3.83, 17.98, 46.51], [0.18, 2.92, 46.7], [2.34, 18.14, 46.7], [1.79, 0.65, 45.4], [3.94, 2.14, 45.4], [0.16, 0.62, 45.37], [2.31, 2.18, 45.37], [1.78, 2.92, 43.99], [3.94, 18.13, 43.99], [0.16, 2.9, 44.01], [2.31, 18.16, 44.01], [1.79, 0.64, 42.66], [3.94, 2.16, 42.66], [0.16, 0.62, 42.66], [2.31, 2.17, 42.66], [1.79, 2.92, 41.3], [3.94, 18.14, 41.3], [0.16, 2.91, 41.3], [2.31, 18.15, 41.3], [1.79, 0.64, 39.94], [3.94, 2.16, 39.94], [0.16, 0.62, 39.94], [2.31, 2.17, 39.94], [1.79, 2.92, 38.58], [3.94, 18.14, 38.58], [0.16, 2.91, 38.58], [2.31, 18.15, 38.58], [1.79, 0.64, 37.23], [3.94, 2.16, 37.23], [0.16, 0.62, 37.23], [2.31, 2.17, 37.23], [1.79, 2.92, 35.88], [3.94, 18.13, 35.87], [0.16, 2.91, 35.88], [2.31, 18.14, 35.88], [1.79, 0.63, 34.54], [3.94, 2.15, 34.54], [0.15, 0.62, 34.52], [2.31, 2.17, 34.54], [1.79, 2.93, 33.16], [3.94, 18.12, 33.12], [0.16, 2.9, 33.17], [2.31, 18.15, 33.16], [1.69, 0.78, 32.01], [3.84, 2.01, 32.02], [0.18, 0.63, 31.81], [2.35, 2.15, 31.9]], "largest_force_eV_per_A": 0.049}, "notes_on_the_results": {"warnings": ["r²SCAN all but closes InAs's gap, so its edges are less sure."]}, "run_times": ["structure search with the learned potential PET-MAD and D3 (258 atoms): 698 s on 16 vCPUs (AMD EPYC).", "r²SCAN+rVV10 potentials and edges of a bulk crystal in our DFT code, 2 runs (2 to 4 atoms): 3 to 4 s each on 16 vCPUs (AMD EPYC).", "HSE06 band edges of a bulk crystal in our DFT code, 2 runs (2 to 4 atoms): 4 to 6 s each on 16 vCPUs (AMD EPYC).", "r²SCAN+rVV10 relaxation of a slab in our DFT code, 3 runs (66 to 258 atoms): 103 to 960 s each on 16 vCPUs (AMD EPYC, Intel Xeon).", "r²SCAN+rVV10 single point of a slab in our DFT code, 3 runs (66 to 258 atoms): 61 to 329 s each on 16 vCPUs (AMD EPYC)."]}